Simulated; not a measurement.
{"formula": "Ca(OH)I·4H2O", "space_group": "P-1", "property": "band gap", "method": {"name": "HSE06, without phonons or spin–orbit coupling, but for the values that name the coupling", "program": "dft", "known_error": "In our tests on crystals other than halides to which it gave 4 to 6 eV, HSE06 missed 14 measured band gaps by 0.4 eV on average, nearly always too narrow, and 28 edges of absorption by as much, either way."}, "notes": ["HSE06's band edges were sought on its k-mesh, at points where the ground state's bands lie at or near their edges, and where its own levels pointed to a narrower gap. So a place that symmetry doesn't fix is usually taken from those bands, and is only rough.", "The change that spin–orbit coupling makes to the gap is from HSE06 made self-consistent with it.", "Coordinates of k are in the reciprocal axes of the conventional cell."], "structure": {"cell": {"a": 5.633, "b": 7.471, "c": 8.179, "alpha": 89.8, "beta": 86.31, "gamma": 72.42}, "sites": [["Ca", "2i", 0.1721, 0.2131, 0.4881], ["O", "2i", 0.1205, 0.9308, 0.6425], ["O", "2i", 0.1612, 0.5134, 0.6396], ["O", "2i", 0.1986, 0.6843, 0.322], ["O", "2i", 0.4612, 0.338, 0.3402], ["O", "2i", 0.4564, 0.9199, 0.3508], ["H", "2i", 0.0613, 0.9486, 0.7577], ["H", "2i", 0.1077, 0.5087, 0.7548], ["H", "2i", 0.1453, 0.6983, 0.2098], ["H", "2i", 0.2869, 0.8296, 0.645], ["H", "2i", 0.3029, 0.547, 0.3315], ["H", "2i", 0.311, 0.5582, 0.6444], ["H", "2i", 0.3636, 0.8263, 0.3396], ["H", "2i", 0.4486, 0.312, 0.2252], ["H", "2i", 0.4803, 0.0683, 0.7615], ["I", "2i", 0.1664, 0.2166, 0.0086]], "relaxed_in": "r²SCAN+rVV10", "starting_structure": "a guess, made by putting other elements into another crystal's structure, and relaxing or resizing it with learned potentials"}, "values": {"band_gap_eV": 4.41, "gap_type": "indirect, but nearly direct", "valence_top_at": "near k = (0.26, 0.17, −0.02)", "conduction_bottom_at": "Γ", "least_direct_gap_eV": 4.43, "least_direct_gap_at": "Γ", "band_gap_with_spin_orbit_eV": 4.29, "gap_type_with_spin_orbit": "direct, or nearly so", "least_direct_gap_with_spin_orbit_eV": 4.29}, "ground_state": {"method": "r²SCAN+rVV10", "program": "dft", "energy_above_hull_meV_per_atom": 0, "band_gap_eV": 3.75, "band_gap_with_spin_orbit_eV": 3.65, "magnetic_order": "none"}, "notes_on_the_results": {"notes": ["At their nearest, the two edges' k-points lie 0.29 Å⁻¹ apart."]}, "run_times": {"this_property": ["HSE06 single point with band energies, 2 runs (32 atoms): 17 s (12 k-points, bands at 1 k-point) and 24 s (18 k-points, bands at 6 k-points) on 16 vCPUs (Intel Xeon).", "HSE06+SOC single point with band energies (32 atoms, 12 k-points, bands at 1 k-point): 1.8 min on 16 vCPUs (Intel Xeon).", "Together these used 40 vCPU-minutes."]}}